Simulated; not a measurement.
{"material": "amorphous As₁₄Sb₁₀Si₉S₆₇", "family": "chalcogenide glasses", "design": {"Ge": 0, "As": 14, "Sb": 10, "Si": 9, "Ga": 0, "chalcogens": {"S": 100}}, "nominal_atomic_percent": {"As": 14, "Sb": 10, "Si": 9, "S": 67.0}, "method": "One small cell of this glass. Two learned potentials were used, both NEPs fitted to r²SCAN-D3. The second is the first, fitted further with 1,739 structures of Sb with S, Se or Te. The second quenched this cell from the melt, at the density of its own larger glasses. The first's quench, which is also among the runs, only gave the glass's own record its density. r²SCAN-D3 in the DFT code relaxed the atoms without spin, with the volume held, and HSE06 was run on the result. A gap lies between a cell's highest filled and lowest empty levels at Γ. The gap without tail states leaves about four orbitals per hundred atoms out of each band. The formation energy is from the elements' crystals, with no correction. The quench is many orders of magnitude faster than any real melt's, and the glass has no hydrogen or pores, so a deposited film may be denser or lighter. This composition may crystallise or unmix when it is really melted. The potentials' structures are approximate, which can leave the gaps a little too narrow, and the second's haven't been compared with measurements. No glass with Sb and without Ge was compared with measurements.", "check_against_measurements": "None of these values has been checked against measurements.", "atoms_in_the_cell": {"As": 11, "S": 53, "Sb": 7, "Si": 8}, "shows_crystalline_order": false, "formation_energy_ev_per_atom": -0.252, "r2scan_gap_ev": null, "r2scan_gap_without_tail_states_ev": 2.183, "hse06_gap_ev": null, "hse06_gap_without_tail_states_ev": 2.807, "relaxation": {"converged": true, "largest_force_left_ev_per_angstrom": 0.023}, "structure_from_the_learned_potential": {"cubic_cell_side_angstrom": 12.967, "positions_angstrom": {"As": [[5.75, 10.336, 2.829], [3.081, 8.942, 11.748], [10.232, 7.166, 7.728], [0.859, 1.849, 6.462], [3.922, 0.958, 6.668], [5.525, 7.395, 4.646], [6.395, 5.103, 12.966], [1.408, 5.829, 12.716], [0.131, 8.449, 9.626], [10.975, 12.283, 12.679], [3.671, 7.101, 1.865]], "S": [[5.812, 2.849, 8.462], [1.41, 3.986, 6.864], [10.499, 9.197, 6.708], [8.829, 1.35, 1.527], [0.401, 4.043, 2.253], [9.611, 6.912, 4.384], [11.199, 10.016, 0.012], [11.163, 12.796, 7.865], [12.405, 12.677, 10.961], [6.827, 8.375, 3.032], [4.564, 6.036, 7.844], [1.23, 2.404, 12.542], [0.148, 11.761, 5.319], [8.245, 6.219, 12.12], [3.468, 8.075, 3.885], [1.077, 9.821, 11.51], [5.62, 1.046, 1.584], [5.905, 10.341, 0.523], [10.718, 3.461, 12.709], [2.674, 6.801, 11.028], [1.54, 7.499, 1.259], [12.6, 12.838, 1.21], [12.171, 2.713, 9.137], [7.106, 4.324, 2.005], [4.082, 9.807, 9.894], [5.888, 1.125, 5.485], [7.61, 11.424, 0.076], [12.002, 2.167, 5.164], [6.768, 4.638, 5.496], [9.331, 1.556, 10.334], [3.712, 11.697, 6.8], [2.722, 12.466, 12.396], [7.663, 5.534, 8.9], [3.525, 4.883, 2.522], [10.168, 5.709, 5.944], [2.462, 1.74, 9.388], [7.554, 11.624, 3.392], [6.81, 3.1, 12.005], [7.614, 12.732, 8.089], [0.066, 8.1, 4.592], [12.328, 6.583, 8.187], [1.803, 4.765, 3.567], [10.618, 9.995, 3.354], [5.587, 9.185, 6.065], [10.172, 9.248, 11.425], [2.505, 1.441, 4.946], [11.836, 5.401, 2.437], [8.925, 2.522, 6.973], [9.385, 6.623, 0.794], [7.187, 8.596, 7.204], [1.097, 9.484, 7.904], [12.295, 6.469, 11.991], [11.126, 9.666, 9.695]], "Sb": [[6.12, 7.433, 9.101], [0.094, 10.232, 3.404], [10.956, 12.907, 5.404], [10.344, 3.812, 10.284], [3.401, 1.738, 11.656], [1.283, 3.937, 9.335], [2.36, 11.316, 8.906]], "Si": [[6.247, 4.733, 7.464], [6.994, 1.613, 7.215], [0.769, 0.325, 12.465], [7.101, 2.469, 1.034], [10.953, 8.502, 4.791], [7.389, 12.804, 1.679], [11.109, 5.411, 0.431], [9.433, 0.905, 8.331]]}}, "structure_relaxed_by_dft": {"cubic_cell_side_angstrom": 12.967, "positions_angstrom": {"As": [[5.871, 10.308, 3.45], [2.881, 9.197, 11.52], [10.222, 7.369, 8.314], [0.919, 1.639, 6.242], [3.963, 1.418, 6.443], [5.147, 7.272, 4.619], [6.713, 5.027, 12.442], [1.725, 5.89, 12.077], [12.821, 9.485, 9.36], [10.837, 12.579, 12.721], [3.859, 7.079, 1.458]], "S": [[6.143, 2.517, 8.396], [1.517, 3.816, 6.666], [10.008, 8.912, 6.734], [8.798, 1.358, 1.708], [0.599, 3.96, 2.916], [9.922, 5.988, 5.124], [11.06, 10.33, 0.229], [11.265, 12.483, 7.527], [12.392, 0.017, 11.129], [6.943, 8.308, 3.651], [4.364, 5.54, 8.023], [0.957, 2.84, 12.626], [0.312, 11.451, 4.654], [8.658, 6.197, 11.903], [3.484, 8.33, 3.291], [0.741, 9.939, 11.37], [5.584, 1.232, 1.739], [5.465, 10.606, 1.168], [10.691, 3.213, 12.582], [2.551, 7.23, 10.418], [1.683, 7.302, 0.868], [12.329, 0.162, 1.378], [12.417, 2.482, 9.114], [7.081, 4.559, 1.677], [4.023, 10.286, 9.919], [5.818, 1.081, 5.224], [7.143, 11.415, 0.277], [12.113, 1.868, 4.887], [6.772, 4.656, 5.604], [9.377, 1.293, 9.95], [3.92, 12.169, 7.159], [2.616, 12.949, 12.689], [7.524, 5.506, 9.024], [3.746, 4.951, 2.301], [10.67, 5.517, 6.975], [3.032, 2.259, 9.66], [7.674, 11.676, 3.566], [7.037, 2.841, 11.891], [7.678, 12.445, 7.746], [0.07, 7.728, 5.163], [12.543, 7.422, 8.646], [2.157, 5.037, 3.605], [10.498, 9.055, 3.384], [4.67, 8.805, 6.266], [10.13, 9.437, 11.583], [2.533, 1.317, 4.676], [11.974, 5.183, 2.333], [9.068, 2.111, 6.459], [9.733, 6.486, 0.654], [6.383, 8.624, 7.354], [1.088, 10.264, 7.765], [12.455, 6.148, 11.701], [10.668, 10.37, 9.892]], "Sb": [[5.703, 7.14, 9.26], [12.954, 9.387, 3.346], [11.152, 12.58, 5.031], [10.444, 3.51, 10.088], [3.295, 2.311, 12.113], [1.342, 3.994, 9.087], [2.427, 11.985, 9.057]], "Si": [[6.237, 4.523, 7.531], [7.104, 1.373, 6.896], [0.63, 0.736, 12.71], [7.133, 2.533, 1.031], [10.927, 7.871, 5.088], [7.258, 12.854, 1.86], [11.376, 5.105, 0.278], [9.488, 0.6, 7.925]]}}, "notes_on_the_results": {"why_null": "Values of r2scan_gap_ev and hse06_gap_ev that aren't known to be sound are left out."}, "run_times": ["the first learned potential's quench at 0.5 K/ps in LAMMPS, 4 melts to a run, 4 runs (400 atoms): 4,534 to 6,207 s each on 4 vCPUs (AMD EPYC, Intel Xeon).", "the second learned potential's quench at 0.5 K/ps in LAMMPS, 16 melts to a run: 5,872 s on 16 vCPUs (AMD EPYC).", "the second learned potential's quench of small cells in LAMMPS, 6 cells to a run: 122 s on 8 vCPUs (AMD EPYC).", "r²SCAN-D3 relaxation of the atoms in the DFT code, 6 cells to a run: 557 s on 16 vCPUs (Intel Xeon).", "HSE06 single point, 6 cells to a run: 196 s on 16 vCPUs (Intel Xeon).", "r²SCAN-D3 single point, 6 cells to a run: 97 s on 16 vCPUs (Intel Xeon)."]}